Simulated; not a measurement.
{"formula": "Ca7Ge2NbN9", "space_group": "P2_1/m", "property": "elastic stiffness", "method": {"name": "r²SCAN, from the stresses under strains of about 1% with the atoms relaxed, at 0 K", "program": "dft", "known_error": "In our tests of r²SCAN on semiconductors and insulators without moments, the bulk modulus was typically 6% from the measured one (167 crystals), and the shear modulus 4%, mostly too high (57)."}, "notes": ["The constants are the independent ones, in Voigt's notation, with x along a and y in the plane of a and b.", "The first three moduli are a polycrystal's, as Hill's means of Reuss's and Voigt's bounds, and they give the sound speeds and the Debye temperature. The hydrostatic bulk modulus is a single crystal's, in the limit of zero pressure. The minimum conductivity is Cahill's estimate of what vibrations alone would carry in the same solid fully disordered, at high temperature, and isn't the crystal's.", "An elastically stable crystal can still have unstable vibrations.", "The remaining notes are on the crystal's structure and ground state.", "The gap in r²SCAN is typically 20 to 30% too narrow, by our tests."], "values": {"bulk_modulus_GPa": 99.1, "shear_modulus_GPa": 60.2, "young_modulus_GPa": 150, "poisson_ratio": 0.25, "elastically_stable": true, "elastic_constants_GPa": {"C11": 178, "C12": 47.7, "C13": 75.2, "C22": 196, "C23": 48.4, "C33": 183, "C44": 50.2, "C55": 69.4, "C66": 62.9, "C15": -13.7, "C25": 7.5, "C35": -27.5, "C46": 11.3}, "density_g_per_cm3": 3.87, "hydrostatic_bulk_modulus_GPa": 98.2, "bulk_modulus_bounds_GPa": [98.2, 100], "shear_modulus_bounds_GPa": [58.1, 62.2], "universal_anisotropy_index": 0.38, "bulk_over_shear_modulus": 1.65, "young_moduli_along_x_y_z_GPa": [142, 175, 139], "linear_compressibilities_along_x_y_z_per_TPa": [3.41, 3.36, 3.42], "longitudinal_sound_speed_km_per_s": 6.8, "transverse_sound_speed_km_per_s": 3.94, "mean_sound_speed_km_per_s": 4.37, "debye_temperature_K": 533, "minimum_lattice_thermal_conductivity_W_per_m_K": 1.4}, "structure": {"cell": {"a": 6.064, "b": 10.076, "c": 9.06, "beta": 92.86}, "sites": [["Ca", "2e", 0.0869, 0.25, 0.2006], ["Ca", "4f", 0.0687, 0.5767, 0.1701], ["Ca", "4f", 0.2482, 0.0769, 0.5063], ["Ca", "4f", 0.4288, 0.5602, 0.835], ["Ge", "2e", 0.3202, 0.25, 0.945], ["Ge", "2e", 0.5445, 0.25, 0.7211], ["Nb", "2e", 0.7219, 0.25, 0.4355], ["N", "2e", 0.2301, 0.25, 0.7361], ["N", "2e", 0.4444, 0.25, 0.3316], ["N", "2e", 0.6371, 0.25, 0.9274], ["N", "4f", 0.117, 0.6011, 0.6575], ["N", "4f", 0.2275, 0.0926, 0.0246], ["N", "4f", 0.36, 0.6042, 0.3747]], "relaxed_in": "r²SCAN", "starting_structure": "a guess, made by putting other elements into another crystal's structure, and relaxing or resizing it with learned potentials"}, "ground_state": {"method": "r²SCAN", "program": "dft", "energy_above_hull_meV_per_atom": 0, "magnetic_order": "none"}, "run_times": {"this_property": ["r²SCAN relaxation in a fixed cell for the elastic constants, 9 runs (38 atoms, 45 k-points): from 34 s (3 steps) to 1.7 min (5 steps) on 16 vCPUs (Intel Xeon), summing to 11 min."]}}